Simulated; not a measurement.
{"property": "local vibrational modes of a defect", "host": "β-Ga₂O₃", "formula": "Ga2O3", "defect": "an interstitial O paired with an interstitial O", "symbol": "O_i–O_i", "charge": "+2", "space_group_of_the_host": "C2/m", "series": ["Local modes of an interstitial O paired with another defect, in β-Ga₂O₃", "Local modes of O_i–O_i in β-Ga₂O₃, by charge", "Local modes of O_i–O_i(+2) across hosts"], "method": "Every value is calculated by DFT, and not measured, in the plane-wave PAW program VASP 6.6.1, and is in the meta-GGA r²SCAN unless it's under another method's name. The cell has 80 sites, on the lattice of r²SCAN in our DFT code, with one mean-value k-point, a cutoff of 500 eV and the PAW files Ga_d_GW and O_GW_new. Its charge has a uniform background, and its forces no correction for that. Each run began with a rough one in PBEsol, from neutral atoms, whose mismatch in charge can set off a BRMIX warning there. The form and spin that it starts from were the lowest at this charge in HSE06, in a search of many sites, shapes and spins in our DFT code, on an earlier build, in which this charge is stable for some Fermi levels. That leaves out states whose carrier spreads into the host's bands. Such a search misses a lower form in about 4% of cases. r²SCAN relaxed that start, and moved each light atom (O#2 and O#1) by ±0.02 Å along three axes. The other force constants began as the perfect supercell's in r²SCAN, with guessed springs for new bonds. Those that a local mode needs were then calculated, by further moves along it, until at least 95% of it lay along calculated moves. That analysis is by our own code. To compare methods, the screened hybrid HSE06 and the GGAs PBEsol and RPBE were each set to relax the defect in that cell, and to move it there along the highest of those modes, up to three (only the highest of a degenerate set), allowing for a small change in their shape. All keep that one lattice. Each method's own would change its values. There is no dispersion term, spin–orbit coupling, temperature or zero-point expansion of the lattice.", "lab_check": "For modes of heavier atoms, r²SCAN passed a check against 45 measured lines in semiconductors, with none in an oxide. It found no mode for one. Its harmonic values of the rest were 2.0% off on average and 9% at worst, and its changes between defects in one host were 8% off, with the right sign in 269 of the 270 that were over 3%. HSE06 was about 2% off, and PBEsol and RPBE 3 to 4% too low. Over both H and heavier atoms, 45 isotope shifts were 4.6% off. Most of the measured lines were read in abstracts, reviews and tables, and no mode in a gap of the host's bands was among them.", "known_error": "In 95 defects in oxides, nitrides and other crystals with wide gaps, a cell of about twice this size changed local modes by 0.5% on average and 2.6% at most, but for one that relaxed otherwise. A 2×2×2 k-mesh changed those of about 120 defects by 0.2% on average and 3% at most. Harder PAW files at 950 eV changed 115 defects' modes by 0.5% on average and 7% at most. Moving every atom changed three defects' by at most 0.2%. A mode near a band's edge can count as local in one cell and not in another, and one can be missed if it's weakly localised, above all in a gap, or if it lies mostly on a displaced neighbour. Under 1,000 cm⁻¹ HSE06's values, which come from its forces, are now and then rough. ", "definitions": "A local mode here lies outside the perfect crystal's phonon bands (over 1% above their top, or in a gap and 2.5% clear of them), and has at least 30% of its kinetic energy on the light atoms and their neighbours. The defect's other atoms may have modes of their own, which are given apart, and only where they were calculated and lie over 2% above the bands. The point group is that of the atoms within about 3 Å of the defect, to 0.05 Å. Modes that it makes degenerate are given as one, at their mean, since the cell's shape and its k-points can split them, and can lower the point group too. Wavenumbers are harmonic unless they're called anharmonic, and are for each element's commonest isotope. Whether a mode shows in infrared absorption or Raman scattering isn't calculated. A light atom's force constants and own wavenumbers are with every other atom held, along its three principal axes, and aren't lines of a spectrum. Its quartiles are those of the wavenumbers among which its kinetic energy along that axis is shared once all atoms move. Inside the host's bands these are rough, since they rest mostly on the perfect crystal's force constants, and are no sharp lines. A small v is a vacancy.", "structure_in_r²SCAN": {"shape": "One O lies between the sites, with 2 O at 1.41 to 1.44 Å. One O lies 0.89 Å from a 3-fold site of O, with 2 O at 1.41 to 1.44 Å and 1 Ga at 2.14 Å. Those two atoms are 1.44 Å apart. Of the host's other atoms, these have drawn apart: O–Ga from 1.94 to 2.89 Å.", "point_group": "C1", "atoms_Å": {"O#1": "0.000 0.000 0.000", "O#2": "-0.343 0.833 1.119", "O#3": "0.838 -1.029 0.483", "O#4": "-1.754 0.872 1.174", "Ga#5": "1.169 1.211 -1.315"}, "largest_force_left_eV/Å": 0.008}, "electrons_in_r²SCAN": {"net_spin_μB": 0, "least_gap_within_one_spin_at_the_k_point_eV": 3.58, "energies_of_other_net_spins_above_it_unrelaxed_eV": {"2 μB": 3.36}}, "top_of_the_host's_phonon_bands_in_r²SCAN": "809 cm⁻¹, from the force constants of a perfect cell of 170 sites. Those lack the long-range field of the longest longitudinal optical waves, which may lie higher, or in a gap. Without that field a gap among the optical bands can also close, and a mode in it then isn't listed.", "local_modes": [{"r²SCAN_wavenumber_cm⁻¹": 987, "degeneracy": 1, "lies": "22% above the host's phonon bands", "motion": "It's shared by O#1 and O#2.", "shares_of_its_kinetic_energy": {"O#2": 0.36, "O#1": 0.31, "O#4": 0.18, "O#3": 0.14}, "moves_for_a_longest_of_1": {"O#1": "-0.39 0.21 -0.82", "O#2": "0.83 0.29 0.48", "O#3": "0.30 -0.33 0.43", "O#4": "-0.70 -0.12 -0.10"}, "changes_of_bonds_with_those_moves": {"O#2–O#4": 1.49, "O#1–O#2": 0.77, "O#1–O#3": 1.22, "O#1–Ga#5": -0.42}, "isotopes_in_r²SCAN": [{"change": "¹⁸O in place of ¹⁶O at O#2 and O#1", "wavenumber_cm⁻¹": 949, "shift_cm⁻¹": -37.1}], "by_method_cm⁻¹": {"r²SCAN": 987, "HSE06": 1073, "PBEsol": 962, "RPBE": 955}, "methods'_range_as_%_of_their_mean": 11.9}, {"r²SCAN_wavenumber_cm⁻¹": 920, "degeneracy": 1, "lies": "14% above the host's phonon bands", "motion": "It's shared by O#1 and O#2.", "shares_of_its_kinetic_energy": {"O#1": 0.29, "O#3": 0.27, "O#2": 0.23, "O#4": 0.2}, "moves_for_a_longest_of_1": {"O#1": "-0.51 0.73 -0.45", "O#2": "-0.89 -0.04 0.08", "O#3": "0.55 -0.67 0.41", "O#4": "0.83 0.01 -0.01"}, "changes_of_bonds_with_those_moves": {"O#2–O#4": -1.72, "O#1–O#3": 1.95, "O#1–Ga#5": -0.41}, "isotopes_in_r²SCAN": [{"change": "¹⁸O in place of ¹⁶O at O#2 and O#1", "wavenumber_cm⁻¹": 893, "shift_cm⁻¹": -26.5}], "by_method_cm⁻¹": {"r²SCAN": 920, "HSE06": 1030, "PBEsol": 889, "RPBE": 884}, "methods'_range_as_%_of_their_mean": 15.7}], "light_atoms_in_r²SCAN": [{"atom": "O#2", "neighbours_Å": {"O#4": 1.413, "O#1": 1.436}, "angle_between_them_°": 107, "principal_axes": [{"axis": "-0.92 -0.27 -0.28", "force_constant_eV/Å²": 32.7, "own_wavenumber_cm⁻¹": 745, "quartiles_cm⁻¹": [310, 920, 990]}, {"axis": "-0.39 0.56 0.74", "force_constant_eV/Å²": 18.7, "own_wavenumber_cm⁻¹": 564, "quartiles_cm⁻¹": [280, 630, 680]}, {"axis": "0.04 -0.79 0.62", "force_constant_eV/Å²": 7.65, "own_wavenumber_cm⁻¹": 361, "quartiles_cm⁻¹": [260, 310, 390]}]}, {"atom": "O#1", "neighbours_Å": {"O#3": 1.413, "O#2": 1.436, "Ga#5": 2.136}, "principal_axes": [{"axis": "0.45 -0.46 0.77", "force_constant_eV/Å²": 33.2, "own_wavenumber_cm⁻¹": 752, "quartiles_cm⁻¹": [400, 920, 990]}, {"axis": "-0.47 0.60 0.64", "force_constant_eV/Å²": 19.2, "own_wavenumber_cm⁻¹": 572, "quartiles_cm⁻¹": [280, 590, 690]}, {"axis": "0.76 0.65 -0.05", "force_constant_eV/Å²": 6.99, "own_wavenumber_cm⁻¹": 345, "quartiles_cm⁻¹": [250, 280, 350]}]}], "bonds_by_method_Å": {"mean from O#2 to O#4 and O#1": {"r²SCAN": 1.424, "HSE06": 1.392, "PBEsol": 1.423, "RPBE": 1.437}, "mean from O#1 to O#3 and O#2": {"r²SCAN": 1.424, "HSE06": 1.39, "PBEsol": 1.425, "RPBE": 1.439}}, "host_crystal": {"primitive_cell_Å": ["0.0000 3.0398 0.0000", "-1.3888 0.0000 5.6410", "6.1283 -1.5199 0.0022"], "supercell_matrices": {"80 sites": [[-1, 1, -1], [2, 0, -1], [-3, -1, -1]]}}, "run_times": ["r²SCAN relaxation, force constants and local modes, in VASP, in the small cell (82 atoms): 4,176 s on 16 vCPUs (Intel Xeon).", "HSE06 relaxation and displacements, in VASP, in the small cell (82 atoms): 3,069 s on 32 vCPUs (AMD EPYC).", "PBEsol relaxation and displacements, in VASP, in the small cell (82 atoms): 604 s on 16 vCPUs (AMD EPYC).", "RPBE relaxation and displacements, in VASP, in the small cell (82 atoms): 1,004 s on 16 vCPUs (AMD EPYC).", "r²SCAN single point at another spin, in VASP, in the small cell (82 atoms): 279 s on 16 vCPUs (AMD EPYC)."]}